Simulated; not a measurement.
{"material": "I-42m Zr₃GeO₈(001) on P2₁/m ZrS₃(001)", "family": "junctions of semiconductors and insulators", "design": {"substrate": "ZrS3", "film": "Zr3GeO8", "fit": 1}, "method": "One abrupt interface between two stoichiometric slabs in vacuum, at 0 K, with the film strained to the substrate. The bulk runs that line the slabs up are on that build too, but HSE06's edges are from an earlier one, and keep the places that they have there against the middle of r²SCAN+rVV10's gap. Indices are on the axes of each space group's standard setting. Each crystal was relaxed beforehand in r²SCAN+rVV10 in VASP. The learned potential PET-MAD ranked its faces and endings, and with D3 chose the arrangement, and but for magnetic metals and some other magnets set the film's thinning and inner displacements and each slab's far face, which DFT at first holds as they are. On earlier builds of our DFT code (PAW, 480 eV, dipole correction), r²SCAN+rVV10 first relaxed up to 6 Å on each side of the interface, and the same atoms of each slab alone, for up to three pairs of endings. The reported pair is the one that then had the highest work of separation less the cost of its two cuts, which is the potential's less what the bare slabs gain in DFT. Our DFT code's own optimiser moved every atom of the film, in the joined cell and alone, and the substrate's outer layers in the joined cell. The bare substrate stayed as it was. Band edges are those of the unstrained bulk crystals in HSE06, plus any spin–orbit shift, lined up by the atoms' potentials in each slab's middle, and followed to the interface along any field there. The spin–orbit shifts of ZrS₃ and Zr₃GeO₈ are from r²SCAN in VASP.", "check_against_measurements": {"summary": "The valence offsets were compared with published measurements on 103 pairs, whatever face was measured, and the conduction offsets on 40, many of them derived from measured gaps. They were 0.91 and 0.93 eV off (root mean square). Half of the valence offsets were within 0.38 eV, but 19 missed by over 1 eV, and the worst by 3.9 eV. Sorted afterwards, those with a face that is said to be made neutral by a partly filled plane, or with a warning of a field, did no better than predicting no change, and those with a gap of over 6 eV were about 1.2 eV off. The work and the dipole are unchecked. About a fifth of the library was added after this comparison: most of its magnets, ordered alloys and semimetals, every crystal of over 24 atoms, and those with Pr, Nd or a noble gas.", "properties": {"valence offset": {"bar": "missed, with a mean error in a change of 0.92 eV, against a bar of 0.35 and 1.76 for predicting no change", "least_change_taken_as_resolved": "0.95 eV"}, "conduction offset": {"bar": "missed, with a mean error in a change of 0.70 eV, against a bar of 0.35 and 1.42 for predicting no change", "least_change_taken_as_resolved": "0.95 eV"}}}, "known_limit": "Our DFT code often warns that a k-mesh, which is shifted off Γ, lacks the crystal's symmetry. For 107 bulk crystals with that warning, the HSE06 gaps were within 0.1 eV of VASP's. Its effect on the slabs is untested.", "warnings": ["Nothing tests how far the two crystals would react in time, or whether this interface could be grown. Other faces, endings or oxygen contents can give very different values."], "caution": "Some of these results are doubtful; see the notes after them.", "substrate": {"formula": "ZrS3", "space_group": "P2_1/m", "lattice_lengths_A": [5.143, 3.637, 9.022], "face": "(001)", "cells_in_the_ending": 1, "outer_planes_before_relaxing": "S₂, Zr at 1.6 Å, S at 2.5 Å", "on_the_relaxed_bare_face": "each element's outermost atom lies at a depth of 0.0 Å for S and 1.6 Å for Zr", "hse06_gap_eV": 1.96, "r2scan_rvv10_gap_without_spin_orbit_coupling_eV": 1.43, "spin_orbit_coupling_included": true, "bare_ionisation_energy_eV": 6.6, "bare_electron_affinity_eV": 4.64}, "film": {"formula": "Zr3GeO8", "space_group": "I-42m", "lattice_lengths_A": [5.009, 5.009, 10.454], "face": "(001)", "cells_in_the_ending": 1, "outer_planes_before_relaxing": "O₂, ZrGe at 0.9 Å, O₂ at 1.9 Å, O₂ at 2.6 Å", "on_the_relaxed_bare_face": "each element's outermost atom lies at a depth of 0.0 Å for O, 0.8 Å for Ge and 1.0 Å for Zr", "note": "The lattice lengths are the unstrained crystal's, and the bare levels the strained film's.", "hse06_gap_eV": 5.72, "r2scan_rvv10_gap_without_spin_orbit_coupling_eV": 4.57, "spin_orbit_coupling_included": true, "bare_ionisation_energy_eV": 8.66, "bare_electron_affinity_eV": 2.95}, "fit": "3 cells of Zr₃GeO₈(001) on 4 of ZrS₃(001), with [1-10] along [010], in 74.8 Å² and 240 atoms; the film is strained by +2.7% and −3.2% in the plane, and started at +0.5% along its normal", "values": {"valence_offset_eV": -1.74, "conduction_offset_eV": 2.01, "work_of_separation_J_per_m2": 0.34, "shortest_distance_across_A": 3.16, "interface_dipole_eV": 0.32, "alignment": "straddling (type I), with the lower conduction edge in ZrS₃ and the higher valence edge in ZrS₃"}, "standard_errors": {}, "definitions": {"valence_offset_eV": "The film's valence edge less the substrate's.", "conduction_offset_eV": "The film's conduction edge less the substrate's.", "work_of_separation_J_per_m2": "The energy to part the interface into two relaxed slabs, with the film still strained.", "shortest_distance_across_A": "The shortest distance between an atom of the substrate and one of the film.", "interface_dipole_eV": "How far joining raises the film's levels against the substrate's, from where a common vacuum level puts them."}, "search": ["the learned potential PET-MAD, with D3's dispersion, relaxed 32 placings of 2 pairs of endings, and has a work of separation of 0.33 J/m² for this one", "ZrS₃ ends, before relaxing and in one cell of its face, in S₂, Zr at 1.6 Å, S at 2.5 Å", "Zr₃GeO₈ ends, before relaxing and in one cell of its face, in O₂, ZrGe at 0.9 Å, O₂ at 1.9 Å, O₂ at 2.6 Å"], "other_endings": ["ranked 0.48 J/m² behind, while the films were nearly rigid, was the pair with Zr₃GeO₈ ending in O₂, Zr₂ at 1.0 Å, O₂ at 1.9 Å, O₂ at 2.6 Å", "only the first pair of endings had its film freed, so the others' values aren't given"], "bonding": "shortest distance across 3.16 Å (O–S, the film's atom first); contacts within 1.17 times their covalent radii and 0.7 Å of both atoms' shortest: none", "structure": {"cell_A": [[-7.273, 0.0, 0.0], [-3.637, -10.286, 0.0], [0.0, 0.0, 60.48]], "symbols": "S S Zr S S Zr S S S S Zr S S Zr S S S S Zr S S Zr S S S S Zr S S Zr S S S S Zr S S Zr S S S S Zr S S Zr S S S S Zr S S Zr S S S S Zr S S Zr S S S S Zr S S Zr S S S S Zr S S Zr S S S S Zr S S Zr S S S S Zr S S Zr S S O O Zr Zr O O O O Zr Ge O O O O Zr Zr O O O O Zr Ge O O O O Zr Zr O O O O Zr Ge O O O O Zr Zr O O O O Zr Ge O O O O Zr Zr O O O O Zr Ge O O O O Zr Zr O O O O Zr Ge O O O O Zr Zr O O O O Zr Ge O O O O Zr Zr O O O O Zr Ge O O O O Zr Zr O O O O Zr Ge O O O O Zr Zr O O O O Zr Ge O O O O Zr Zr O O O O Zr Ge O O O O Zr Zr O O O O Zr Ge O O", "substrate_atoms": 96, "positions_from_the_learned_potential_A": [[-6.36, -0.09, 6.97], [-6.37, -3.16, 6.98], [-4.55, -4.2, 8.55], [-4.55, -1.62, 9.46], [-6.37, -4.2, 10.41], [-6.36, -1.63, 11.32], [-4.55, -2.67, 12.88], [-4.55, -0.61, 12.9], [-6.36, -4.06, 15.92], [-6.36, -1.99, 15.94], [-4.55, -3.03, 17.5], [-4.55, -0.46, 18.4], [-6.36, -3.04, 19.37], [-6.36, -0.46, 20.27], [-4.55, -1.5, 21.83], [-4.55, -4.58, 21.85], [-6.36, -2.89, 24.87], [-6.36, -0.83, 24.89], [-4.55, -1.87, 26.45], [-4.55, -4.43, 27.35], [-6.36, -1.87, 28.33], [-6.36, -4.43, 29.23], [-4.56, -0.27, 30.86], [-4.52, -3.47, 30.86], [-2.73, -0.09, 6.97], [-2.73, -3.16, 6.98], [-8.18, -4.2, 8.55], [-0.91, -1.62, 9.46], [-2.73, -4.2, 10.41], [-2.73, -1.63, 11.32], [-8.18, -2.67, 12.88], [-0.91, -0.61, 12.9], [-2.73, -4.06, 15.92], [-2.73, -1.99, 15.94], [-8.18, -3.03, 17.5], [-0.91, -0.46, 18.4], [-2.73, -3.04, 19.37], [-2.73, -0.46, 20.27], [-0.91, -1.5, 21.83], [-8.18, -4.58, 21.85], [-2.73, -2.89, 24.87], [-2.73, -0.83, 24.89], [-0.91, -1.87, 26.45], [-8.18, -4.43, 27.35], [-2.72, -1.87, 28.33], [-2.72, -4.45, 29.21], [-0.88, -0.27, 30.86], [-8.2, -3.47, 30.86], [-6.36, -5.23, 6.97], [-6.37, -8.31, 6.98], [-4.55, -9.34, 8.55], [-4.55, -6.77, 9.46], [-6.37, -9.34, 10.41], [-6.36, -6.77, 11.32], [-4.55, -7.81, 12.88], [-4.55, -5.75, 12.9], [-6.36, -9.2, 15.92], [-6.36, -7.14, 15.94], [-4.55, -8.18, 17.5], [-4.55, -5.6, 18.4], [-6.36, -8.18, 19.37], [-6.36, -5.61, 20.27], [-4.55, -6.65, 21.83], [-4.55, -9.73, 21.85], [-6.36, -8.03, 24.87], [-6.36, -5.97, 24.89], [-4.55, -7.01, 26.45], [-4.55, -9.59, 27.35], [-6.36, -7.01, 28.3], [-6.36, -9.59, 29.23], [-4.55, -5.53, 30.69], [-4.55, -8.5, 30.69], [-2.73, -5.23, 6.97], [-10.01, -8.31, 6.98], [-8.18, -9.34, 8.55], [-8.18, -6.77, 9.46], [-10.0, -9.34, 10.41], [-2.73, -6.77, 11.32], [-8.18, -7.81, 12.88], [-8.18, -5.75, 12.9], [-10.0, -9.2, 15.92], [-2.73, -7.14, 15.94], [-8.18, -8.18, 17.5], [-8.18, -5.6, 18.4], [-10.0, -8.18, 19.37], [-2.73, -5.61, 20.27], [-8.18, -6.65, 21.83], [-8.18, -9.73, 21.85], [-10.0, -8.03, 24.87], [-2.73, -5.97, 24.89], [-8.18, -7.01, 26.45], [-8.18, -9.59, 27.35], [-2.72, -7.01, 28.29], [-10.0, -9.58, 29.22], [-8.17, -5.53, 30.69], [-8.18, -8.5, 30.69], [-8.31, -7.02, 53.51], [-4.92, -7.02, 53.51], [-8.43, -5.31, 52.49], [-8.43, -8.74, 52.5], [-2.98, -8.41, 51.64], [-2.98, -5.64, 51.64], [-8.18, -7.03, 50.8], [-5.04, -7.02, 50.8], [-2.98, -7.03, 49.91], [-6.61, -7.03, 49.96], [-2.97, -5.06, 48.98], [-10.26, -8.99, 48.98], [-4.39, -7.02, 48.24], [-8.84, -7.03, 48.24], [-8.43, -8.74, 47.24], [-8.43, -5.31, 47.25], [-2.97, -4.97, 46.33], [-10.25, -9.09, 46.33], [-4.53, -7.02, 45.59], [-8.69, -7.04, 45.59], [-6.61, -7.03, 44.64], [-2.97, -7.03, 44.72], [-10.24, -8.48, 43.71], [-2.99, -5.57, 43.71], [-8.03, -7.02, 42.99], [-5.2, -7.03, 42.99], [-8.43, -5.31, 41.98], [-8.43, -8.74, 42.0], [-10.24, -8.4, 41.08], [-2.98, -5.67, 41.08], [-8.17, -7.02, 40.34], [-5.05, -7.04, 40.34], [-2.97, -7.03, 39.39], [-6.61, -7.03, 39.46], [-3.03, -5.06, 38.48], [-10.29, -9.0, 38.48], [-4.37, -7.03, 37.72], [-8.81, -7.03, 37.66], [-8.18, -8.71, 36.73], [-8.18, -5.34, 36.73], [-2.74, -4.94, 35.87], [-10.01, -9.11, 35.87], [-4.31, -7.02, 34.94], [-8.42, -7.02, 34.93], [-6.36, -7.03, 34.23], [-2.73, -7.03, 34.04], [-10.0, -8.61, 33.26], [-2.73, -5.44, 33.25], [-1.03, -0.17, 53.51], [-4.92, -0.17, 53.51], [-4.79, -8.74, 52.49], [-1.16, -1.88, 52.5], [-2.98, -1.56, 51.64], [-6.61, -9.07, 51.64], [-0.91, -0.17, 50.8], [-5.04, -0.17, 50.8], [-2.98, -0.17, 49.91], [-6.61, -0.17, 49.96], [-6.6, -8.49, 48.98], [-2.99, -2.13, 48.98], [-4.39, -0.16, 48.24], [-1.56, -0.18, 48.24], [-1.15, -1.88, 47.24], [-4.79, -8.74, 47.25], [-6.6, -8.4, 46.33], [-2.98, -2.24, 46.33], [-4.53, -0.17, 45.59], [-1.41, -0.18, 45.59], [-6.61, -0.17, 44.64], [-2.97, -0.17, 44.72], [-2.96, -1.62, 43.71], [-6.63, -9.0, 43.71], [-0.75, -0.16, 42.99], [-5.2, -0.18, 42.99], [-4.79, -8.74, 41.98], [-1.15, -1.88, 42.0], [-2.97, -1.54, 41.08], [-6.62, -9.09, 41.08], [-0.9, -0.17, 40.34], [-5.05, -0.18, 40.34], [-2.97, -0.17, 39.39], [-6.61, -0.17, 39.46], [-6.67, -8.49, 38.49], [-3.02, -2.14, 38.48], [-4.37, -0.17, 37.71], [-1.54, -0.17, 37.66], [-0.91, -1.85, 36.72], [-4.54, -8.77, 36.73], [-6.37, -8.38, 35.88], [-2.74, -2.25, 35.87], [-4.31, -0.17, 34.94], [-1.15, -0.17, 34.93], [-6.36, -0.17, 34.2], [-2.73, -0.17, 34.03], [-2.73, -1.75, 33.25], [-6.36, -8.86, 33.26], [-4.67, -3.59, 53.51], [-1.28, -3.6, 53.51], [-4.79, -1.88, 52.49], [-4.79, -5.31, 52.5], [-6.61, -4.99, 51.64], [-6.61, -2.21, 51.64], [-4.55, -3.6, 50.8], [-1.4, -3.59, 50.8], [-6.61, -3.6, 49.91], [-2.98, -3.6, 49.96], [-6.6, -1.63, 48.98], [-6.63, -5.56, 48.98], [-8.03, -3.59, 48.24], [-5.2, -3.61, 48.24], [-4.79, -5.31, 47.24], [-4.79, -1.88, 47.25], [-6.6, -1.54, 46.33], [-6.62, -5.67, 46.33], [-8.17, -3.59, 45.59], [-5.05, -3.61, 45.59], [-2.97, -3.6, 44.64], [-6.61, -3.6, 44.72], [-6.6, -5.05, 43.71], [-6.63, -2.15, 43.71], [-4.39, -3.59, 42.99], [-1.56, -3.61, 42.99], [-4.79, -1.88, 41.98], [-4.79, -5.31, 42.0], [-6.6, -4.97, 41.08], [-6.62, -2.24, 41.08], [-4.53, -3.59, 40.34], [-1.41, -3.61, 40.34], [-6.61, -3.6, 39.39], [-2.97, -3.6, 39.46], [-6.67, -1.63, 38.48], [-6.66, -5.57, 38.49], [-8.01, -3.6, 37.71], [-5.17, -3.6, 37.66], [-4.54, -5.28, 36.73], [-4.54, -1.92, 36.72], [-6.37, -1.52, 35.87], [-6.37, -5.67, 35.88], [-7.94, -3.59, 34.93], [-4.78, -3.59, 34.93], [-2.72, -3.59, 34.2], [-6.37, -3.6, 34.03], [-6.36, -5.2, 33.26], [-6.36, -2.01, 33.25]], "relaxed_positions_A": [[-6.36, -0.09, 6.97], [-6.37, -3.16, 6.98], [-4.55, -4.2, 8.55], [-4.55, -1.62, 9.46], [-6.37, -4.2, 10.41], [-6.36, -1.63, 11.32], [-4.55, -2.67, 12.88], [-4.55, -0.61, 12.9], [-6.36, -4.06, 15.92], [-6.36, -1.99, 15.94], [-4.55, -3.03, 17.5], [-4.55, -0.46, 18.4], [-6.36, -3.04, 19.37], [-6.36, -0.46, 20.27], [-4.55, -1.5, 21.83], [-4.55, -4.58, 21.85], [-6.36, -2.89, 24.87], [-6.36, -0.83, 24.89], [-4.55, -1.87, 26.45], [-4.55, -4.43, 27.35], [-6.36, -1.87, 28.34], [-6.36, -4.43, 29.22], [-4.56, -0.28, 30.87], [-4.53, -3.46, 30.87], [-2.73, -0.09, 6.97], [-2.73, -3.16, 6.98], [-8.18, -4.2, 8.55], [-0.91, -1.62, 9.46], [-2.73, -4.2, 10.41], [-2.73, -1.63, 11.32], [-8.18, -2.67, 12.88], [-0.91, -0.61, 12.9], [-2.73, -4.06, 15.92], [-2.73, -1.99, 15.94], [-8.18, -3.03, 17.5], [-0.91, -0.46, 18.4], [-2.73, -3.04, 19.37], [-2.73, -0.46, 20.27], [-0.91, -1.5, 21.83], [-8.18, -4.58, 21.85], [-2.73, -2.89, 24.87], [-2.73, -0.83, 24.89], [-0.91, -1.87, 26.45], [-8.18, -4.43, 27.35], [-2.73, -1.87, 28.34], [-2.73, -4.44, 29.21], [-0.89, -0.28, 30.87], [-8.2, -3.46, 30.87], [-6.36, -5.23, 6.97], [-6.37, -8.31, 6.98], [-4.55, -9.34, 8.55], [-4.55, -6.77, 9.46], [-6.37, -9.34, 10.41], [-6.36, -6.77, 11.32], [-4.55, -7.81, 12.88], [-4.55, -5.75, 12.9], [-6.36, -9.2, 15.92], [-6.36, -7.14, 15.94], [-4.55, -8.18, 17.5], [-4.55, -5.6, 18.4], [-6.36, -8.18, 19.37], [-6.36, -5.61, 20.27], [-4.55, -6.65, 21.83], [-4.55, -9.73, 21.85], [-6.36, -8.03, 24.87], [-6.36, -5.97, 24.89], [-4.55, -7.01, 26.45], [-4.55, -9.59, 27.35], [-6.36, -7.01, 28.31], [-6.36, -9.59, 29.22], [-4.55, -5.52, 30.7], [-4.55, -8.5, 30.71], [-2.73, -5.23, 6.97], [-10.01, -8.31, 6.98], [-8.18, -9.34, 8.55], [-8.18, -6.77, 9.46], [-10.0, -9.34, 10.41], [-2.73, -6.77, 11.32], [-8.18, -7.81, 12.88], [-8.18, -5.75, 12.9], [-10.0, -9.2, 15.92], [-2.73, -7.14, 15.94], [-8.18, -8.18, 17.5], [-8.18, -5.6, 18.4], [-10.0, -8.18, 19.37], [-2.73, -5.61, 20.27], [-8.18, -6.65, 21.83], [-8.18, -9.73, 21.85], [-10.0, -8.03, 24.87], [-2.73, -5.97, 24.89], [-8.18, -7.01, 26.45], [-8.18, -9.59, 27.35], [-2.73, -7.01, 28.3], [-10.0, -9.58, 29.21], [-8.18, -5.52, 30.7], [-8.18, -8.5, 30.71], [-8.17, -7.02, 53.5], [-4.8, -7.02, 53.5], [-8.31, -5.31, 52.5], [-8.31, -8.74, 52.5], [-2.85, -8.41, 51.64], [-2.85, -5.63, 51.64], [-8.06, -7.02, 50.8], [-4.91, -7.02, 50.8], [-2.85, -7.02, 49.91], [-6.49, -7.02, 49.97], [-2.84, -5.05, 48.99], [-10.12, -8.99, 48.99], [-4.27, -7.02, 48.23], [-8.72, -7.02, 48.24], [-8.36, -8.74, 47.26], [-8.36, -5.3, 47.26], [-2.9, -4.96, 46.34], [-10.17, -9.08, 46.34], [-4.47, -7.02, 45.59], [-8.6, -7.02, 45.6], [-6.55, -7.02, 44.65], [-2.9, -7.02, 44.74], [-10.16, -8.47, 43.74], [-2.88, -5.57, 43.74], [-7.96, -7.02, 42.99], [-5.13, -7.02, 43.01], [-8.46, -5.32, 42.02], [-8.46, -8.72, 42.02], [-10.27, -8.39, 41.1], [-3.0, -5.64, 41.1], [-8.22, -7.02, 40.35], [-5.06, -7.02, 40.35], [-2.98, -7.02, 39.4], [-6.64, -7.02, 39.52], [-3.05, -5.04, 38.52], [-10.32, -8.99, 38.52], [-4.38, -7.02, 37.73], [-8.83, -7.02, 37.68], [-8.19, -8.7, 36.76], [-8.19, -5.33, 36.76], [-2.74, -4.92, 35.91], [-10.02, -9.11, 35.91], [-4.3, -7.02, 34.97], [-8.43, -7.02, 34.96], [-6.36, -7.02, 34.25], [-2.73, -7.02, 34.06], [-10.0, -8.61, 33.29], [-2.73, -5.42, 33.29], [-0.9, -0.16, 53.5], [-4.8, -0.16, 53.5], [-4.67, -8.74, 52.5], [-1.03, -1.88, 52.5], [-2.85, -1.55, 51.64], [-6.49, -9.06, 51.64], [-0.79, -0.16, 50.8], [-4.91, -0.16, 50.81], [-2.85, -0.16, 49.91], [-6.49, -0.16, 49.97], [-6.48, -8.48, 48.99], [-2.84, -2.13, 48.99], [-4.27, -0.16, 48.23], [-1.44, -0.16, 48.24], [-1.08, -1.88, 47.26], [-4.72, -8.73, 47.26], [-6.54, -8.39, 46.34], [-2.9, -2.22, 46.34], [-4.47, -0.16, 45.59], [-1.33, -0.16, 45.6], [-6.55, -0.16, 44.65], [-2.9, -0.16, 44.74], [-2.89, -1.61, 43.74], [-6.52, -9.0, 43.74], [-0.69, -0.16, 42.99], [-5.13, -0.16, 43.01], [-4.82, -8.74, 42.02], [-1.19, -1.87, 42.02], [-3.0, -1.54, 41.1], [-6.63, -9.07, 41.1], [-0.95, -0.16, 40.35], [-5.06, -0.16, 40.35], [-2.98, -0.16, 39.4], [-6.64, -0.16, 39.52], [-6.69, -8.47, 38.53], [-3.05, -2.14, 38.52], [-4.38, -0.16, 37.73], [-1.56, -0.16, 37.68], [-0.91, -1.84, 36.75], [-4.54, -8.77, 36.75], [-6.38, -8.35, 35.92], [-2.74, -2.25, 35.91], [-4.3, -0.16, 34.97], [-1.15, -0.16, 34.96], [-6.36, -0.17, 34.23], [-2.73, -0.16, 34.06], [-2.73, -1.75, 33.29], [-6.36, -8.85, 33.3], [-4.53, -3.59, 53.5], [-1.17, -3.59, 53.5], [-4.67, -1.88, 52.5], [-4.67, -5.31, 52.5], [-6.49, -4.98, 51.64], [-6.49, -2.2, 51.64], [-4.43, -3.59, 50.8], [-1.27, -3.59, 50.81], [-6.49, -3.59, 49.91], [-2.85, -3.59, 49.97], [-6.48, -1.62, 48.99], [-6.48, -5.56, 48.99], [-7.9, -3.59, 48.23], [-5.08, -3.59, 48.24], [-4.72, -5.31, 47.26], [-4.72, -1.87, 47.26], [-6.54, -1.53, 46.34], [-6.54, -5.65, 46.34], [-8.11, -3.59, 45.59], [-4.97, -3.59, 45.6], [-2.91, -3.59, 44.65], [-6.54, -3.59, 44.74], [-6.52, -5.04, 43.74], [-6.52, -2.14, 43.74], [-4.32, -3.59, 42.99], [-1.5, -3.59, 43.0], [-4.82, -1.89, 42.02], [-4.82, -5.29, 42.02], [-6.63, -4.96, 41.1], [-6.63, -2.22, 41.1], [-4.58, -3.59, 40.35], [-1.43, -3.59, 40.35], [-6.62, -3.59, 39.4], [-3.0, -3.59, 39.52], [-6.68, -1.61, 38.52], [-6.69, -5.56, 38.53], [-8.01, -3.59, 37.73], [-5.19, -3.59, 37.68], [-4.54, -5.27, 36.75], [-4.55, -1.91, 36.75], [-6.38, -1.5, 35.91], [-6.38, -5.68, 35.92], [-7.94, -3.59, 34.97], [-4.79, -3.59, 34.97], [-2.72, -3.58, 34.23], [-6.37, -3.59, 34.06], [-6.36, -5.18, 33.3], [-6.36, -2.0, 33.29]], "largest_force_eV_per_A": 0.033}, "notes_on_the_results": {"warnings": ["The slab of Zr₃GeO₈ carries a field, by which its levels are put 0.23 eV lower at the interface than in its middle. The values are less sure for that.", "The film is thin, and has vacuum above it, so one under an electrode could keep more polarisation. Where the cell is wide enough, it may have lost its field by splitting into columns that are polarised in opposite directions, in a pattern that depends on the cell and can differ between the joined cell and the film alone. The comparison with measurements had nearly rigid films, and doesn't test a freed one.", "The pairs of endings were ranked with nearly rigid films, and another could come first if its film were freed too. The standard errors don't allow for that, or for a tie."]}, "run_times": ["structure search with the learned potential PET-MAD and D3 (240 atoms): 730 s on 16 vCPUs (AMD EPYC).", "r²SCAN+rVV10 potentials and edges of a bulk crystal in our DFT code, 2 runs (8 to 12 atoms): 8 to 9 s each on 16 vCPUs (AMD EPYC, Intel Xeon).", "HSE06 band edges of a bulk crystal in our DFT code, 2 runs (8 to 12 atoms): 9 to 13 s each on 16 vCPUs (AMD EPYC).", "r²SCAN+rVV10 relaxation of a slab in our DFT code, 5 runs (96 to 240 atoms): 41 to 964 s each on 16 vCPUs (AMD EPYC, Intel Xeon).", "r²SCAN+rVV10 single point of a slab in our DFT code, 5 runs (96 to 240 atoms): 37 to 411 s each on 16 vCPUs (AMD EPYC, Intel Xeon).", "r²SCAN+rVV10 single point of a slab in our DFT code, 2 runs (240 atoms): 128 to 176 s each on 32 vCPUs (Intel Xeon).", "r²SCAN+rVV10 single point of a slab in our DFT code (96 atoms): 305 s on 8 vCPUs (Intel Xeon).", "r²SCAN+rVV10 single point of a slab in our DFT code, 2 runs (144 atoms): 214 to 314 s each on 16 vCPUs (Intel Xeon).", "potentials and band edges of a bulk crystal in our DFT code, in r²SCAN+rVV10, 2 runs (8 to 12 atoms): 4 to 9 s each on 16 vCPUs (AMD EPYC, Intel Xeon).", "r²SCAN+rVV10 relaxation of a slab in our DFT code, by its own optimiser, 2 runs (144 to 240 atoms): 57 to 535 s each on 32 vCPUs (Intel Xeon).", "HSE06 band edges of ZrS₃, at listed points and over the zone, in our DFT code (8 atoms): 13 s on 16 vCPUs (AMD EPYC).", "HSE06 band edges of Zr₃GeO₈, at listed points and over the zone, in our DFT code (12 atoms): 20 s on 16 vCPUs (AMD EPYC)."]}